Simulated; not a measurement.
{"material": "P6/mmm AlB₂(0001) on R-3 MgPdF₆(01-12)", "family": "metals on semiconductors and insulators", "design": {"substrate": "MgPdF6", "film": "AlB2", "fit": 1}, "method": "One abrupt interface between two stoichiometric slabs in vacuum, at 0 K, with the film strained to the substrate. Indices are on the axes of each space group's standard setting. Each crystal was relaxed beforehand in r²SCAN+rVV10 in VASP. The learned potential PET-MAD ranked its faces and endings, and with D3 chose the arrangement, and but for magnetic metals and some other magnets set the film's thinning and inner displacements and each slab's far face, which DFT holds as they are. r²SCAN+rVV10 in our DFT code (PAW, 480 eV, dipole correction) relaxed up to 6 Å on each side of the interface, and the same atoms of each slab alone, for up to three pairs of endings. The values are those of the pair with the highest work of separation less the cost of its two cuts, which is the potential's less what the bare slabs gain in DFT. That pair's bare film is then compared, by its shape, with a table, made once beforehand, of the substrates that this library's calculations relaxed for the same cut of its face. Here the most like of them lies clearly above the lowest in a cell that tiles this one, of those with no more paired anions. So the film is also started from that lowest slab, strained to fit, and relaxed and run in the same way as the search's. It ends 0.09 J/m² lower, so the work of separation, the film's bare levels and the dipole are that film's. Band edges are those of the unstrained bulk crystals in HSE06, plus any spin–orbit shift, lined up by the atoms' potentials in each slab's middle, and followed to the interface along any field there. The spin–orbit shifts of MgPdF₆ are from r²SCAN in VASP.", "check_against_measurements": {"summary": "The barriers were compared with published measurements on 249 pairs, whatever face was measured and with a pair's two barriers related by its measured gap, and were 0.45 eV off for electrons and 0.53 for holes (root mean square), with the largest misses on wide gaps. Their differences between two substrates under one metal beat predicting none, though for electrons only narrowly without the gaps of over 5 eV, but those between two metals on one substrate didn't: they were 0.44 eV off against 0.38, though 70% of those measured at 0.2 eV or more had the right sign. The works were compared with those of 62 pairs, mostly from liquid drops on ceramics or glass and then raised by 28% (the median by which the solid metals' calculated surface energies exceed their liquids' measured surface tensions), and were 0.76 J/m² too high on average, most of all on nitrides, SiC and diamond, and their differences were worse than predicting none (1.04 against 0.54 J/m²). The dipole is unchecked. Where two metals' barriers were calculated to differ by 0.65 eV or more, the measured difference was typically a third of that, so a ranking of metals is the calculation's, and may not hold in real contacts. The 25 electron barriers that were calculated at 0.6 eV or less, with 1.5 eV or more for holes, were 0.5 eV too low on average. About a fifth of the library was added after this comparison: most of its magnets, ordered alloys and semimetals, every crystal of over 24 atoms, and those with Pr, Nd or a noble gas. Eleven electron barriers with those metals, seven of them Cr's, were then 0.77 eV off, or 0.43 without Cr on BN, which was 2.2 eV too low. Three more were stopped unfinished.", "properties": {"electron barrier": {"bar": "missed, with an error in a change of substrate of 0.63 eV, against a bar of 0.40 and 1.31 for predicting no change", "least_change_taken_as_resolved": "0.65 eV"}, "hole barrier": {"bar": "missed, with an error in a change of substrate of 0.80 eV, against a bar of 0.40 and 1.71 for predicting no change", "least_change_taken_as_resolved": "0.8 eV"}}, "failed": {"a barrier's change between two metals on one substrate": "an error of 0.44 eV, against a bar of 0.40 and 0.38 for predicting no change", "work of separation": "an error in a change of 1.04 J/m², against a bar of 0.45 and 0.54 for predicting no change"}}, "known_limit": "Against measurements of liquid metals on crystals with a gap, this method's works of separation did worse than predicting no change. They are those of ideal, clean faces, and can be many times the measured ones, above all on diamond, SiC and nitrides. Our DFT code often warns that a k-mesh, which is shifted off Γ, lacks the crystal's symmetry. For 107 bulk crystals with that warning, the HSE06 gaps were within 0.1 eV of VASP's. Its effect on the slabs is untested.", "warnings": ["Nothing tests how far the two crystals would react in time, or whether this interface could be grown. Other faces, endings or oxygen contents can give very different values."], "caution": "Some of these results are doubtful; see the notes after them.", "substrate": {"formula": "MgPdF6", "space_group": "R-3", "lattice_lengths_A": [4.859, 4.859, 13.521], "face": "(01-12)", "cells_in_the_ending": 1, "outer_planes_before_relaxing": "F, F₂ at 1.2 Å, MgPd at 1.8 Å, F₂ at 2.3 Å (the cut goes through a plane of F₂, and leaves it partly filled, with F)", "on_the_relaxed_bare_face": "each element's outermost atom lies at a depth of 0.0 Å for F, 1.7 Å for Pd and 1.9 Å for Mg", "hse06_gap_eV": 4.24, "r2scan_rvv10_gap_without_spin_orbit_coupling_eV": 2.47, "spin_orbit_coupling_included": true, "bare_ionisation_energy_eV": 11.01, "bare_electron_affinity_eV": 6.78}, "film": {"formula": "AlB2", "space_group": "P6/mmm", "lattice_lengths_A": [2.988, 2.988, 3.265], "face": "(0001)", "cells_in_the_ending": 1, "outer_planes_before_relaxing": "Al, B₂ at 1.6 Å", "on_the_relaxed_bare_face": "each element's outermost atom lies at a depth of 0.0 Å for Al and 1.8 Å for B", "note": "The lattice lengths are the unstrained crystal's, and the bare levels the strained film's.", "bare_work_function_eV": 4.6}, "fit": "10 cells of AlB₂(0001) on 3 of MgPdF₆(01-12), with [1-100] along [01-1-1], in 77.4 Å² and 264 atoms; the film is strained by +2.6% and −2.4% in the plane and +0.4% along its normal", "values": {"electron_barrier_eV": 1.13, "hole_barrier_eV": 3.11, "work_of_separation_J_per_m2": 7.65, "shortest_distance_across_A": 1.67, "interface_dipole_eV": -3.31}, "standard_errors": {}, "definitions": {"electron_barrier_eV": "The substrate's conduction edge less the Fermi level.", "hole_barrier_eV": "The Fermi level less the substrate's valence edge.", "work_of_separation_J_per_m2": "The energy to part the interface into two relaxed slabs, with the film still strained.", "shortest_distance_across_A": "The shortest distance between an atom of the substrate and one of the film.", "interface_dipole_eV": "How far joining raises the film's levels against the substrate's, from where a common vacuum level puts them."}, "search": ["the learned potential PET-MAD, with D3's dispersion, relaxed 32 placings of 2 pairs of endings, and has a work of separation of 7.10 J/m² for this one, against its own bare slabs", "MgPdF₆ ends, before relaxing and in one cell of its face, in F, F₂ at 1.2 Å, MgPd at 1.8 Å, F₂ at 2.3 Å (the cut goes through a plane of F₂, and leaves it partly filled, with F)", "AlB₂ ends, before relaxing and in one cell of its face, in Al, B₂ at 1.6 Å"], "other_endings": [], "bonding": "shortest distance across 1.67 Å (Al–F, the film's atom first); contacts within 1.17 times their covalent radii and 0.7 Å of both atoms' shortest: Al–F 33.6 per nm² at 1.67–2.03 Å, Al–Pd 3.9 per nm² at 2.33–2.41 Å", "structure": {"cell_A": [[0.0, 5.309, 0.0], [-14.577, 0.0, 0.0], [0.0, 0.0, 48.0]], "symbols": "F F F Mg Pd F F F F F F Mg Pd F F F F F F Mg Pd F F F F F F Mg Pd F F F F F F Mg Pd F F F F F F Mg Pd F F F F F F Mg Pd F F F F F F Mg Pd F F F F F F Mg Pd F F F F F F Mg Pd F F F F F F Mg Pd F F F F F F Mg Pd F F F F F F Mg Pd F F F F F F Mg Pd F F F F F F Mg Pd F F F F F F Mg Pd F F F F F F Mg Pd F F F F F F Mg Pd F F F B B Al B B Al B B Al B B Al B B Al B B Al B B Al B B Al B B Al B B Al B B Al B B Al B B Al B B Al B B Al B B Al B B Al B B Al B B Al B B Al B B Al B B Al B B Al B B Al B B Al B B Al B B Al B B Al B B Al B B Al B B Al B B Al B B Al B B Al B B Al B B Al B B Al B B Al B B Al B B Al", "substrate_atoms": 144, "positions_from_the_learned_potential_A": [[-5.55, 2.33, 6.98], [-8.17, 3.16, 8.17], [-8.84, 0.51, 8.16], [-7.37, 4.76, 8.91], [-9.71, 2.14, 8.7], [-5.69, 3.79, 9.21], [-6.39, 1.12, 9.2], [-9.0, 1.93, 10.52], [-8.09, 4.59, 10.68], [-5.76, 0.05, 11.82], [-6.48, 2.74, 11.84], [-9.71, 1.72, 12.36], [-7.3, 4.38, 12.41], [-8.11, 0.71, 12.94], [-8.84, 3.4, 12.95], [-6.55, 4.15, 14.16], [-5.59, 1.51, 14.22], [-8.16, 2.26, 15.43], [-8.9, 4.95, 15.44], [-7.29, 3.95, 15.98], [-9.72, 1.29, 15.98], [-5.68, 2.94, 16.51], [-6.42, 0.32, 16.53], [-8.98, 1.07, 17.73], [-8.02, 3.74, 17.8], [-5.73, 4.49, 19.0], [-6.47, 1.87, 19.02], [-9.72, 0.86, 19.55], [-7.29, 3.52, 19.55], [-8.11, 5.16, 20.08], [-8.84, 2.54, 20.1], [-6.55, 3.29, 21.3], [-5.59, 0.65, 21.37], [-8.16, 1.4, 22.57], [-8.9, 4.09, 22.59], [-7.31, 3.11, 23.01], [-9.72, 0.48, 23.13], [-5.78, 2.26, 23.99], [-6.42, 4.68, 23.97], [-8.83, 0.09, 24.96], [-7.98, 2.96, 24.97], [-5.59, 2.28, 27.19], [-6.39, 4.66, 27.11], [-9.89, 3.65, 25.09], [-7.25, 1.12, 26.01], [-9.19, 2.37, 28.47], [-9.73, 0.05, 28.46], [-6.98, 1.07, 28.79], [-0.69, 2.33, 6.98], [-3.31, 3.16, 8.17], [-3.98, 0.51, 8.16], [-2.51, 4.76, 8.91], [-4.85, 2.14, 8.7], [-0.84, 3.79, 9.21], [-1.54, 1.12, 9.2], [-4.14, 1.93, 10.52], [-3.23, 4.59, 10.68], [-0.9, 0.05, 11.82], [-1.62, 2.74, 11.84], [-4.85, 1.72, 12.36], [-2.44, 4.38, 12.41], [-3.25, 0.71, 12.94], [-3.99, 3.4, 12.95], [-1.69, 4.15, 14.16], [-0.74, 1.51, 14.22], [-3.3, 2.26, 15.43], [-4.04, 4.95, 15.44], [-2.43, 3.95, 15.98], [-4.86, 1.29, 15.98], [-0.82, 2.94, 16.51], [-1.56, 0.32, 16.53], [-4.12, 1.07, 17.73], [-3.17, 3.74, 17.8], [-0.87, 4.49, 19.0], [-1.61, 1.87, 19.02], [-4.86, 0.86, 19.55], [-2.43, 3.52, 19.55], [-3.25, 5.16, 20.08], [-3.99, 2.54, 20.1], [-1.69, 3.29, 21.3], [-0.74, 0.65, 21.37], [-3.3, 1.4, 22.57], [-4.04, 4.09, 22.59], [-2.54, 3.12, 22.99], [-4.89, 0.49, 23.19], [-1.12, 2.27, 23.96], [-1.49, 4.65, 23.88], [-4.3, 0.2, 25.13], [-3.58, 3.03, 25.12], [-0.77, 2.8, 26.57], [-1.14, 5.18, 26.49], [-5.38, 3.67, 25.51], [-2.63, 1.34, 25.96], [-4.22, 0.76, 28.71], [-3.39, 4.17, 27.49], [-1.85, 0.35, 28.77], [-10.4, 2.33, 6.98], [-13.02, 3.16, 8.17], [-13.7, 0.51, 8.16], [-12.23, 4.76, 8.91], [-14.57, 2.14, 8.7], [-10.55, 3.79, 9.21], [-11.25, 1.12, 9.2], [-13.86, 1.93, 10.52], [-12.95, 4.59, 10.68], [-10.62, 0.05, 11.82], [-11.34, 2.74, 11.84], [-14.57, 1.72, 12.36], [-12.16, 4.38, 12.41], [-12.97, 0.71, 12.94], [-13.7, 3.4, 12.95], [-11.41, 4.15, 14.16], [-10.45, 1.51, 14.22], [-13.02, 2.26, 15.43], [-13.76, 4.95, 15.44], [-12.15, 3.95, 15.98], [-14.58, 1.29, 15.98], [-10.54, 2.94, 16.51], [-11.27, 0.32, 16.53], [-13.84, 1.07, 17.73], [-12.88, 3.74, 17.8], [-10.59, 4.49, 19.0], [-11.33, 1.87, 19.02], [-14.58, 0.86, 19.55], [-12.15, 3.52, 19.55], [-12.97, 5.16, 20.08], [-13.7, 2.54, 20.1], [-11.41, 3.29, 21.3], [-10.45, 0.65, 21.37], [-13.02, 1.4, 22.57], [-13.76, 4.09, 22.59], [-12.2, 3.1, 23.01], [-0.06, 0.54, 23.11], [-10.57, 2.27, 23.78], [-11.21, 4.69, 23.86], [-13.86, 0.17, 24.89], [-12.97, 2.8, 24.98], [-9.98, 2.07, 26.2], [-10.9, 4.57, 26.47], [-0.01, 3.71, 24.93], [-12.42, 0.85, 26.44], [-13.86, 1.84, 28.7], [-14.4, 4.18, 28.42], [-11.46, 2.98, 28.49], [-5.46, 4.98, 41.02], [-6.91, 4.09, 41.02], [-5.46, 3.21, 39.51], [-5.46, 4.98, 37.77], [-6.91, 4.08, 37.77], [-5.46, 3.2, 36.17], [-5.46, 4.98, 34.53], [-6.92, 4.08, 34.53], [-5.46, 3.22, 32.82], [-5.45, 5.04, 31.16], [-6.9, 4.14, 31.38], [-5.55, 2.21, 28.88], [-8.37, 4.98, 41.02], [-9.83, 4.09, 41.02], [-8.38, 3.21, 39.51], [-8.37, 4.98, 37.77], [-9.83, 4.08, 37.77], [-8.38, 3.2, 36.17], [-8.38, 4.98, 34.53], [-9.84, 4.08, 34.53], [-8.39, 3.2, 32.9], [-8.38, 4.99, 31.29], [-9.84, 4.07, 31.23], [-8.36, 3.03, 29.9], [-6.91, 2.33, 41.02], [-8.37, 1.44, 41.02], [-6.92, 0.55, 39.51], [-6.92, 2.32, 37.77], [-8.37, 1.42, 37.77], [-6.92, 0.54, 36.17], [-6.92, 2.32, 34.53], [-8.38, 1.43, 34.53], [-6.9, 0.57, 32.84], [-6.92, 2.34, 31.34], [-8.37, 1.41, 31.36], [-6.62, 4.58, 29.01], [-11.29, 4.98, 41.02], [-12.75, 4.09, 41.02], [-11.29, 3.21, 39.51], [-11.29, 4.98, 37.77], [-12.75, 4.08, 37.77], [-11.3, 3.2, 36.17], [-11.3, 4.98, 34.53], [-12.75, 4.08, 34.53], [-11.29, 3.2, 32.85], [-11.29, 4.97, 31.34], [-12.73, 4.06, 31.25], [-11.02, 4.44, 29.32], [-9.83, 2.33, 41.02], [-11.29, 1.44, 41.02], [-9.83, 0.55, 39.51], [-9.83, 2.32, 37.77], [-11.29, 1.42, 37.77], [-9.84, 0.54, 36.17], [-9.84, 2.32, 34.53], [-11.3, 1.43, 34.53], [-9.84, 0.55, 32.87], [-9.83, 2.3, 31.35], [-11.27, 1.43, 31.28], [-10.62, 1.52, 27.69], [-14.2, 4.98, 41.02], [-1.08, 4.09, 41.02], [-14.21, 3.21, 39.51], [-14.21, 4.98, 37.77], [-1.08, 4.08, 37.77], [-14.21, 3.2, 36.17], [-14.21, 4.98, 34.53], [-1.09, 4.08, 34.53], [-14.21, 3.21, 32.92], [-14.2, 4.99, 31.31], [-1.08, 4.11, 31.38], [-14.31, 3.2, 29.88], [-12.75, 2.33, 41.02], [-14.2, 1.44, 41.02], [-12.75, 0.55, 39.51], [-12.75, 2.32, 37.77], [-14.2, 1.42, 37.77], [-12.75, 0.54, 36.17], [-12.75, 2.32, 34.53], [-14.21, 1.43, 34.53], [-12.75, 0.55, 32.9], [-12.75, 2.31, 31.33], [-14.21, 1.42, 31.4], [-12.88, 0.71, 29.72], [-2.54, 4.98, 41.02], [-4.0, 4.09, 41.02], [-2.54, 3.21, 39.51], [-2.54, 4.98, 37.77], [-4.0, 4.08, 37.77], [-2.55, 3.2, 36.17], [-2.55, 4.98, 34.53], [-4.01, 4.08, 34.53], [-2.55, 3.22, 32.87], [-2.54, 4.99, 31.33], [-3.98, 4.12, 31.4], [-2.33, 1.93, 29.44], [-1.08, 2.33, 41.02], [-2.54, 1.44, 41.02], [-1.09, 0.55, 39.51], [-1.09, 2.32, 37.77], [-2.54, 1.42, 37.77], [-1.09, 0.54, 36.17], [-1.09, 2.32, 34.53], [-2.55, 1.43, 34.53], [-1.08, 0.55, 32.89], [-1.1, 2.31, 31.33], [-2.57, 1.42, 31.45], [-1.56, 3.97, 27.71], [-4.0, 2.33, 41.02], [-5.46, 1.44, 41.02], [-4.0, 0.55, 39.51], [-4.0, 2.32, 37.77], [-5.46, 1.42, 37.77], [-4.01, 0.54, 36.17], [-4.01, 2.32, 34.53], [-5.46, 1.43, 34.53], [-4.04, 0.56, 32.82], [-3.98, 2.35, 31.21], [-5.46, 1.48, 31.25], [-4.06, 4.32, 29.24]], "relaxed_positions_A": [[-5.55, 2.33, 6.98], [-8.17, 3.16, 8.17], [-8.84, 0.51, 8.16], [-7.37, 4.76, 8.91], [-9.71, 2.14, 8.7], [-5.69, 3.79, 9.21], [-6.39, 1.12, 9.2], [-9.0, 1.93, 10.52], [-8.09, 4.59, 10.68], [-5.76, 0.05, 11.82], [-6.48, 2.74, 11.84], [-9.71, 1.72, 12.36], [-7.3, 4.38, 12.41], [-8.11, 0.71, 12.94], [-8.84, 3.4, 12.95], [-6.55, 4.15, 14.16], [-5.59, 1.51, 14.22], [-8.16, 2.26, 15.43], [-8.9, 4.95, 15.44], [-7.29, 3.95, 15.98], [-9.72, 1.29, 15.98], [-5.68, 2.94, 16.51], [-6.42, 0.32, 16.53], [-8.98, 1.07, 17.73], [-8.02, 3.74, 17.8], [-5.73, 4.49, 19.0], [-6.47, 1.87, 19.02], [-9.72, 0.86, 19.55], [-7.29, 3.52, 19.55], [-8.11, 5.16, 20.08], [-8.84, 2.54, 20.1], [-6.55, 3.29, 21.3], [-5.59, 0.65, 21.37], [-8.16, 1.4, 22.57], [-8.9, 4.09, 22.59], [-7.38, 3.11, 23.05], [-9.83, 0.6, 23.17], [-5.87, 2.31, 24.13], [-6.41, 4.75, 23.93], [-9.21, 0.16, 25.06], [-8.19, 2.98, 24.91], [-5.58, 1.44, 27.04], [-6.11, 3.95, 26.99], [-9.97, 3.59, 24.98], [-7.5, 0.88, 26.08], [-9.56, 2.24, 29.15], [-9.38, -0.22, 28.23], [-7.07, 0.76, 28.96], [-0.69, 2.33, 6.98], [-3.31, 3.16, 8.17], [-3.98, 0.51, 8.16], [-2.51, 4.76, 8.91], [-4.85, 2.14, 8.7], [-0.84, 3.79, 9.21], [-1.54, 1.12, 9.2], [-4.14, 1.93, 10.52], [-3.23, 4.59, 10.68], [-0.9, 0.05, 11.82], [-1.62, 2.74, 11.84], [-4.85, 1.72, 12.36], [-2.44, 4.38, 12.41], [-3.25, 0.71, 12.94], [-3.99, 3.4, 12.95], [-1.69, 4.15, 14.16], [-0.74, 1.51, 14.22], [-3.3, 2.26, 15.43], [-4.04, 4.95, 15.44], [-2.43, 3.95, 15.98], [-4.86, 1.29, 15.98], [-0.82, 2.94, 16.51], [-1.56, 0.32, 16.53], [-4.12, 1.07, 17.73], [-3.17, 3.74, 17.8], [-0.87, 4.49, 19.0], [-1.61, 1.87, 19.02], [-4.86, 0.86, 19.55], [-2.43, 3.52, 19.55], [-3.25, 5.16, 20.08], [-3.99, 2.54, 20.1], [-1.69, 3.29, 21.3], [-0.74, 0.65, 21.37], [-3.3, 1.4, 22.57], [-4.04, 4.09, 22.59], [-2.49, 3.11, 23.03], [-4.91, 0.54, 23.17], [-0.78, 2.25, 24.17], [-1.44, 4.68, 24.05], [-4.25, 0.22, 25.07], [-3.38, 3.06, 24.94], [-1.31, 2.74, 27.04], [-1.37, 5.06, 26.71], [-5.18, 3.74, 25.22], [-2.8, 1.33, 26.11], [-4.77, 0.01, 29.14], [-3.56, 3.98, 27.64], [-2.27, 0.43, 28.94], [-10.4, 2.33, 6.98], [-13.02, 3.16, 8.17], [-13.7, 0.51, 8.16], [-12.23, 4.76, 8.91], [-14.57, 2.14, 8.7], [-10.55, 3.79, 9.21], [-11.25, 1.12, 9.2], [-13.86, 1.93, 10.52], [-12.95, 4.59, 10.68], [-10.62, 0.05, 11.82], [-11.34, 2.74, 11.84], [-14.57, 1.72, 12.36], [-12.16, 4.38, 12.41], [-12.97, 0.71, 12.94], [-13.7, 3.4, 12.95], [-11.41, 4.15, 14.16], [-10.45, 1.51, 14.22], [-13.02, 2.26, 15.43], [-13.76, 4.95, 15.44], [-12.15, 3.95, 15.98], [-14.58, 1.29, 15.98], [-10.54, 2.94, 16.51], [-11.27, 0.32, 16.53], [-13.84, 1.07, 17.73], [-12.88, 3.74, 17.8], [-10.59, 4.49, 19.0], [-11.33, 1.87, 19.02], [-14.58, 0.86, 19.55], [-12.15, 3.52, 19.55], [-12.97, 5.16, 20.08], [-13.7, 2.54, 20.1], [-11.41, 3.29, 21.3], [-10.45, 0.65, 21.37], [-13.02, 1.4, 22.57], [-13.76, 4.09, 22.59], [-12.22, 3.11, 22.94], [0.07, 0.49, 23.32], [-11.2, 2.28, 24.33], [-11.34, 4.7, 23.84], [-13.61, -0.24, 25.91], [-13.38, 2.82, 26.58], [-9.92, 2.09, 26.62], [-11.08, 4.24, 26.53], [-0.49, 3.69, 25.44], [-12.68, 1.2, 28.14], [-14.78, 1.93, 29.2], [-14.8, 4.35, 28.87], [-12.6, 3.48, 28.88], [-5.09, 4.95, 41.46], [-6.54, 4.06, 41.46], [-5.09, 3.18, 39.95], [-5.09, 4.95, 38.21], [-6.54, 4.05, 38.21], [-5.09, 3.17, 36.61], [-5.09, 4.95, 34.97], [-6.55, 4.05, 34.97], [-5.12, 3.17, 33.24], [-5.1, 4.94, 31.76], [-6.56, 4.06, 31.76], [-5.5, 1.6, 28.76], [-8.0, 4.95, 41.46], [-9.46, 4.06, 41.46], [-8.01, 3.18, 39.95], [-8.0, 4.95, 38.21], [-9.46, 4.05, 38.21], [-8.01, 3.17, 36.61], [-8.01, 4.95, 34.97], [-9.47, 4.05, 34.97], [-7.99, 3.19, 33.3], [-8.02, 4.95, 31.75], [-9.46, 4.06, 31.78], [-8.13, 3.13, 30.1], [-6.54, 2.3, 41.46], [-8.0, 1.41, 41.46], [-6.55, 0.52, 39.95], [-6.55, 2.29, 38.21], [-8.0, 1.4, 38.21], [-6.55, 0.51, 36.61], [-6.55, 2.29, 34.97], [-8.01, 1.4, 34.97], [-6.55, 0.52, 33.22], [-6.56, 2.3, 31.74], [-8.02, 1.42, 31.76], [-7.52, 4.59, 27.89], [-10.92, 4.95, 41.46], [-12.38, 4.06, 41.46], [-10.92, 3.18, 39.95], [-10.92, 4.95, 38.21], [-12.38, 4.05, 38.21], [-10.93, 3.17, 36.61], [-10.93, 4.95, 34.97], [-12.38, 4.05, 34.97], [-10.9, 3.19, 33.28], [-10.91, 4.95, 31.79], [-12.38, 4.07, 31.76], [-12.64, 4.32, 27.16], [-9.46, 2.3, 41.46], [-10.92, 1.41, 41.46], [-9.46, 0.52, 39.95], [-9.46, 2.29, 38.21], [-10.92, 1.4, 38.21], [-9.47, 0.51, 36.61], [-9.47, 2.29, 34.97], [-10.93, 1.4, 34.97], [-9.43, 0.52, 33.26], [-9.46, 2.31, 31.83], [-10.91, 1.42, 31.82], [-10.32, 1.2, 27.97], [-13.83, 4.95, 41.46], [-0.71, 4.06, 41.46], [-13.84, 3.18, 39.95], [-13.84, 4.95, 38.21], [-0.71, 4.05, 38.21], [-13.84, 3.17, 36.61], [-13.84, 4.95, 34.97], [-0.72, 4.05, 34.97], [-13.85, 3.19, 33.35], [-13.84, 4.96, 31.74], [-0.73, 4.07, 31.79], [-13.97, 3.29, 30.15], [-12.38, 2.3, 41.46], [-13.83, 1.41, 41.46], [-12.38, 0.52, 39.95], [-12.38, 2.29, 38.21], [-13.83, 1.4, 38.21], [-12.38, 0.51, 36.61], [-12.38, 2.29, 34.97], [-13.84, 1.4, 34.97], [-12.37, 0.53, 33.35], [-12.38, 2.31, 31.75], [-13.84, 1.42, 31.78], [-12.21, 0.54, 30.33], [-2.17, 4.95, 41.46], [-3.63, 4.06, 41.46], [-2.17, 3.18, 39.95], [-2.17, 4.95, 38.21], [-3.63, 4.05, 38.21], [-2.18, 3.17, 36.61], [-2.18, 4.95, 34.97], [-3.64, 4.05, 34.97], [-2.21, 3.18, 33.28], [-2.18, 4.95, 31.8], [-3.64, 4.06, 31.77], [-2.03, 1.95, 29.8], [-0.71, 2.3, 41.46], [-2.17, 1.41, 41.46], [-0.72, 0.52, 39.95], [-0.72, 2.29, 38.21], [-2.17, 1.4, 38.21], [-0.72, 0.51, 36.61], [-0.72, 2.29, 34.97], [-2.18, 1.4, 34.97], [-0.74, 0.52, 33.3], [-0.72, 2.31, 31.82], [-2.18, 1.39, 31.85], [-1.88, 4.11, 28.1], [-3.63, 2.3, 41.46], [-5.09, 1.41, 41.46], [-3.63, 0.52, 39.95], [-3.63, 2.29, 38.21], [-5.09, 1.4, 38.21], [-3.64, 0.51, 36.61], [-3.64, 2.29, 34.97], [-5.09, 1.4, 34.97], [-3.69, 0.51, 33.25], [-3.65, 2.27, 31.78], [-5.1, 1.4, 31.77], [-4.21, 3.64, 29.53]], "largest_force_eV_per_A": 0.035}, "notes_on_the_results": {"warnings": ["MgPdF₆'s bare levels, and so the dipole, are those of its partly filled plane, and may be far from a real surface's. So may the line-up, where the crystals hardly bond.", "The joined cell has rearranged, moving an atom of F in MgPdF₆ by 4.9 Å and an atom of Al in AlB₂ by 3.6 Å, and another search could end elsewhere.", "The crystals have begun to react or mix, and the values include that. These atoms have lost at least half of their shortest bonds to their own crystal, and are bonded to the other: 5 F of MgPdF₆ (from Mg to Al), 8 F of MgPdF₆ (from Pd to Al), 2 Pd of MgPdF₆ (from F to Al) and 6 Al of AlB₂ (from B to F).", "The joined cell is the search's own, and wasn't started again from the lower bare film, so it may not be the lowest. A lower one would have a higher work, and could have another line-up and dipole.", "The comparison with measurements had each search's own bare slabs and joined cell, so it doesn't test a work that is found this way."]}, "run_times": ["structure search with the learned potential PET-MAD and D3 (264 atoms): 717 s on 16 vCPUs (Intel Xeon).", "r²SCAN+rVV10 potentials and edges of a bulk crystal in our DFT code (8 atoms): 14 s on 16 vCPUs (Intel Xeon).", "HSE06 band edges of a bulk crystal in our DFT code (8 atoms): 21 s on 16 vCPUs (Intel Xeon).", "r²SCAN+rVV10 relaxation of a slab in our DFT code, 5 runs (120 to 264 atoms): 180 to 4,304 s each on 16 vCPUs (AMD EPYC, Intel Xeon).", "r²SCAN+rVV10 single point of a slab in our DFT code, 3 runs (120 to 264 atoms): 43 to 397 s each on 16 vCPUs (AMD EPYC).", "r²SCAN+rVV10 relaxation of the film that starts from the table's slab in our DFT code (120 atoms): 71 s on 16 vCPUs (Intel Xeon).", "r²SCAN+rVV10 single point of the film that starts from the table's slab in our DFT code (120 atoms): 40 s on 16 vCPUs (Intel Xeon).", "HSE06 band edges of MgPdF₆, at listed points and over the zone, in our DFT code (8 atoms): 15 s on 16 vCPUs (AMD EPYC)."]}